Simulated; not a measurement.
{"formula": "EuZr4S8", "space_group": "R-3m", "property": "magnetic ground state among collinear orders", "method": {"name": "r²SCAN", "program": "dft", "known_error": "On compounds whose moments are Eu's in our tests, it told rightly whether a magnet has a net moment or is an antiferromagnet in 40 of 65, gave a net moment to 25 of the 51 antiferromagnets, and gave moments to all 6 that have no magnetic order. Its competing phases and elements may have used any of our builds. Put on one zero, their energies agreed within 0.13 meV per atom in nine of ten, but about one magnetic run in fifty ended in another state."}, "notes": ["The moments are spins alone, and a site's is that within a sphere whose radius is about 0.4 of its atom's shortest bond.", "A label such as Zr1 counts that element's sites, in the structure's order.", "The polarisation is averaged over about 0.1 eV.", "Eu's filled 4f levels lie too high, and can add states of one spin at the Fermi level, so the polarisation may be far too large.", "r²SCAN puts Eu's filled 4f levels too high, which narrows the gap of a compound of divalent Eu or closes it, and its volume can be 5% too small.", "r²SCAN can choose the wrong magnetic order in a metal."], "caution": "Some of these results are doubtful; see the notes after them.", "values": {"magnetic_order": "ferromagnetic", "kind_of_order_is_decided_in_this_method": false, "net_moment_μB_per_formula_unit": 6.63, "magnetisation_T": 0.24, "site_moments_μB": {"Eu": 6.69, "Zr1": -0.04}, "spin_polarisation_at_fermi_level_percent": 11, "list_of_orders": [{"order": "parallel spins", "energy_meV_per_magnetic_atom": 0}, {"order": "spins opposed in none of the Eu–Eu pairs at 7.32 Å and all at 8.01 Å", "energy_meV_per_magnetic_atom": 0.8}, {"order": "spins opposed in 2/3 of the Eu–Eu pairs at 7.32 Å and 2/3 at 8.01 Å", "energy_meV_per_magnetic_atom": 2.3}, {"order": "spins opposed in 2/3 of the Eu–Eu pairs at 7.32 Å and 1/3 at 8.01 Å", "energy_meV_per_magnetic_atom": 5.9}]}, "structure": {"cell": {"a": 7.314, "c": 20.453}, "sites": [["Eu", "3a", 0, 0, 0], ["Zr", "3b", 0, 0, 0.5], ["Zr", "9d", 0.5, 0, 0.5], ["S", "6c", 0, 0, 0.238], ["S", "18h", 0.165, 0.835, 0.5739]], "relaxed_in": "r²SCAN", "starting_structure": "a guess, made by putting other elements into another crystal's structure, and relaxing or resizing it with learned potentials"}, "ground_state": {"method": "r²SCAN", "program": "dft", "energy_above_hull_meV_per_atom": 0}, "notes_on_the_results": {"notes": ["By their coarse meshes of k-points, the list's energies can be several meV off.", "The magnetic order is undecided, since the lowest states are too close to rank with confidence. One of them has opposed spins and no net moment, and the values are for another.", "This is the lowest state found from six collinear starts. The list's distances and energies, per Eu, are from rougher runs with fewer k-points, on the structure relaxed from parallel spins. With the full k-points, and relaxed only where that promised a gain, the best other state lies 3.2 meV per Eu higher."]}}